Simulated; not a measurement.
{"formula": "GeIrS", "space_group": "P2_1/c", "property": "lattice thermal conductivity", "of": {"temperature_K": 300}, "method": {"name": "the phonons' Boltzmann equation with three-phonon, four-phonon and isotope scattering, and wave-like tunnelling between branches, on forces from r²SCAN", "program": "The DFT code, phono3py 4.13 and FourPhonon 1.3, with our own scripts for the force constants", "known_error": "In our test of r²SCAN near 300 K on 44 crystals that are bonded in three dimensions, it lay typically 13% above single crystals' measured values and 50% above polycrystals', and one in ten was off by a factor of 2."}, "notes": ["The conductivity is a mean over directions, for the perfect lattice as it is at 0 K, whether or not that survives to this temperature.", "The force constants were fitted to the forces in 118 randomly displaced supercells, with Born charges found by perturbation theory with r²SCAN.", "The strongest bonds set the cubic forces' share, which says little of a loosely held atom.", "The carriers' medians are weighted by the heat that each mode carries, and that of the free path needn't be the product of the other two. These medians follow whichever modes still carry the heat, so more scattering can raise them.", "Branches are counted from the lowest at each wavevector.", "The phonons' mesh has 729 wavevectors, and a listed mode's share of the heat is that of all its equivalent wavevectors together. The modes nearest Γ also stand for the longer waves that the mesh misses, so their shares, and those of the lowest frequencies, depend on the mesh.", "The grains' walls are taken to scatter every phonon. The values by axis within one grain include tunnelling.", "The crystal is taken as perfectly ordered, and any mixing of its elements on one kind of site, as in a solid solution, would usually lower the conductivity, and greatly if their masses differ widely.", "Wavevectors q are in the reciprocal axes of the conventional cell.", "The values leave out spin–orbit coupling."], "values": {"conductivity_W_per_m_K": 22, "conductivity_by_axis_W_per_m_K": {"a": 19, "b": 24, "c": 22}, "isotopically_pure_conductivity_W_per_m_K": 22, "conductivity_in_100_nm_grains_W_per_m_K": 9.7, "conductivity_by_axis_within_one_100_nm_grain_W_per_m_K": {"a": 8.1, "b": 11, "c": 9.8}, "frequency_below_which_heat_is_carried_in_100_nm_grains_cm-1": {"50%": 86, "90%": 134}, "percent_of_heat_by_the_lowest_three_branches_in_100_nm_grains": 70, "lattice_thermal_diffusivity_mm2_per_s": 9.8, "isochoric_heat_capacity_MJ_per_m3_K": 2.22, "heat_carriers": {"median_free_path_nm": 120, "median_speed_km_per_s": 2.8, "median_lifetime_ps": 40, "percent_of_heat_capacity_that_carries_half_the_heat": 1.6}, "frequency_below_which_heat_is_carried_cm-1": {"50%": 70, "90%": 117}, "percent_of_heat_by_frequency_cm-1": {"0 to 20": 6, "20 to 40": 16, "40 to 60": 17, "60 to 80": 22, "80 to 100": 20, "100 to 120": 8, "120 to 140": 5, "over 140": 4}, "percent_of_heat_by_branch": {"1": 32, "2": 24, "3": 26, "4": 5, "5": 3, "6": 2, "7 to 36": 7}, "modes_that_carry_the_most_heat": [{"branch": 1, "at": "q = (0, 0, 1/9)", "equivalent_wavevectors": 2, "frequency_cm-1": 19, "speed_km_per_s": 3.0, "lifetime_ps": 420, "percent_of_heat": 1.8}, {"branch": 1, "at": "q = (1/9, 0, 0)", "equivalent_wavevectors": 2, "frequency_cm-1": 19, "speed_km_per_s": 2.8, "lifetime_ps": 440, "percent_of_heat": 1.7}, {"branch": 3, "at": "q = (0, 1/9, 0)", "equivalent_wavevectors": 2, "frequency_cm-1": 36, "speed_km_per_s": 5.7, "lifetime_ps": 110, "percent_of_heat": 1.6}, {"branch": 3, "at": "q = (1/9, 0, −1/9)", "equivalent_wavevectors": 2, "frequency_cm-1": 38, "speed_km_per_s": 5.0, "lifetime_ps": 130, "percent_of_heat": 1.6}, {"branch": 3, "at": "q = (0, 0, 1/9)", "equivalent_wavevectors": 2, "frequency_cm-1": 36, "speed_km_per_s": 5.3, "lifetime_ps": 110, "percent_of_heat": 1.5}, {"branch": 3, "at": "q = (1/9, 1/9, 0)", "equivalent_wavevectors": 4, "frequency_cm-1": 47, "speed_km_per_s": 5.0, "lifetime_ps": 67, "percent_of_heat": 1.4}, {"branch": 3, "at": "q = (0, 1/9, 1/9)", "equivalent_wavevectors": 4, "frequency_cm-1": 49, "speed_km_per_s": 5.2, "lifetime_ps": 62, "percent_of_heat": 1.4}, {"branch": 1, "at": "q = (0, 1/9, 0)", "equivalent_wavevectors": 2, "frequency_cm-1": 17, "speed_km_per_s": 2.7, "lifetime_ps": 370, "percent_of_heat": 1.3}], "heat_capacity_weighted_anharmonic_linewidth_percent_of_frequency": 0.34, "cubic_forces_at_classical_thermal_displacements_percent_of_harmonic": 13, "four_phonon_percent_of_heat_carrying_phonons_scattering": 2, "tunnelling_percent_of_conductivity": 0}, "structure": {"cell": {"a": 5.955, "b": 5.985, "c": 6.099, "beta": 112.92}, "sites": [["Ge", "4e", 0.1631, 0.1347, 0.3194], ["Ir", "4e", 0.2376, 0.5028, 0.2111], ["S", "4e", 0.3406, 0.6169, 0.6289]], "relaxed_in": "r²SCAN", "starting_structure": "a guess, made by putting other elements into a known structure and scaling its cell"}, "ground_state": {"method": "r²SCAN", "program": "dft", "energy_above_hull_meV_per_atom": 0, "magnetic_order": "none"}, "notes_on_the_results": {"notes": ["The conductivity would be 2% higher without four-phonon scattering, and 1% lower in the relaxation-time approximation.", "Our own correction for the longest sound waves, which phono3py's mesh samples poorly, gives 11% of the conductivity.", "By the fitted force constants, the lowest optical mode at Γ is 106 cm⁻¹, with 67% of its kinetic energy on Ir and 26% on Ge; and the lowest mode of the waves that double the cell, at q = (1/2, 0, 0), is 70 cm⁻¹, moving the atoms mostly along c, with 66% of its kinetic energy on Ir and 27% on Ge. A mode can be low because its atoms are heavy, so these shares needn't show which atom is held most loosely.", "A separate calculation of its harmonic spectrum, by frozen waves, found no imaginary mode at its own wavevectors.", "The remaining notes are on the crystal's structure and ground state.", "At its size, the gap in r²SCAN is typically 20 to 40% too narrow, by our tests, and can be under half the real one."]}, "run_times": {"this_property": ["Drawing of randomly displaced supercells: 2 s on 4 vCPUs (AMD EPYC).", "r²SCAN single point, 92 runs: from 8 s (48 atoms, 2×2×2 k-mesh) to 56 s (60 atoms, 9 k-points) on 16 vCPUs (Intel Xeon), summing to 28 min.", "r²SCAN single point, 30 runs: from 20 s (36 atoms, 2×2×2 k-mesh) to 54 s (36 atoms, 12 k-points) on 4 vCPUs (Intel Xeon), summing to 17 min.", "r²SCAN DFPT permittivity and Born charges with their ground state (12 atoms, 120 k-points, 504-point k-mesh for the density and further k-points of its own for the field's response): 4.0 min on 16 vCPUs (Intel Xeon).", "phono3py and FourPhonon, phonon Boltzmann transport with three-phonon scattering and randomly sampled four-phonon processes, after a fit of force constants to given forces (12 atoms, 729 three-phonon q-points): 6.0 min on 16 vCPUs (Intel Xeon).", "Together these used 11 vCPU-hours."]}}